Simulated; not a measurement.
{"title": "Re dissolved in TiC", "series": ["Guests in TiC, between the sites", "Guests in TiC, on the Ti site", "Re in conducting carbides, between the sites", "Re in conducting carbides, on a metal's site"], "method": "Plane-wave PAW DFT in our DFT code, in a neutral periodic cell of the ideal crystal, of fixed size, at 0 K, with no zero-point energy or spin–orbit coupling. The learned potential PET-OMat-S 1.0 proposed starting structures, and gives none of the values. r²SCAN relaxed them with quicker settings: a 2×2×2 k-mesh, a smearing of 0.2 eV, coarser grids, larger cores for a host's late metals, and plane waves that fade out around 390 eV. r²SCAN's energies are single points at those structures, on a 6×6×6 mesh (interpolated from a coarser one) with that cutoff at 450 eV and a search for lower electronic and magnetic states, and are extrapolated from a smearing of 0.1 eV to none. PBEsol, RPBE and optB86b-vdW gave single points on the coarse mesh, with spin only where r²SCAN has moments and with those structures stretched to each one's own lattice, and take r²SCAN's correction for the mesh.", "definitions": "A solution energy is that of putting one guest atom in the crystal, and is positive where that costs energy. The guest comes from hexagonal close-packed Re. A removed host atom goes to a reservoir at either of two limits. Each is where the host meets that pure element (hexagonal close-packed Ti; diamond) or, if that comes first, where the other element's vacancies cost nothing. Each method has its own limits, which are named as in r²SCAN. These are outer bounds, which ignore antisites, the host's other compounds and any that the guest would form. A relaxation volume is by how much the defect would swell a free crystal, from the cell's pressure. The strain energy is roughly what that swelling would take off the solution energy, and hasn't been taken off. A route's highest saddle includes the making of any vacancy, and so is its activation energy in equilibrium, along its easiest direction. Routes and sites that aren't listed aren't compared, and may be lower.", "known_errors": "These solution energies haven't been checked against measurements. Interstitials' barriers in compounds haven't been checked against measurements. In tests, a final mesh 1.6 times as dense moved 9 solution energies by 0.03 eV on average (0.9% of their size, and 0.06 eV at most). Cells of twice the size moved 15 solution energies by 0.05 eV on average (1.4% of their size, and 0.19 eV at most). VASP in our DFT code's place moved 9 solution energies by 0.01 eV on average (0.3% of their size, and 0.03 eV at most).", "host": {"name": "TiC", "structure": "rock salt", "space_group": "Fm-3m (225)", "r²SCAN lattice constants, Å": [4.328, 4.328, 4.328], "r²SCAN bulk modulus, GPa": 263, "supercell": "128 sites, at least 12.24 Å from their images", "formation energy, eV per atom": {"r²SCAN": -1.04, "PBEsol": -0.93, "RPBE": -0.88, "optB86b-vdW": -0.97}, "r²SCAN mean Bader charges, e": {"Ti": 1.79, "C": -1.79}, "r²SCAN chemical potentials, in eV from the pure elements'": {"Ti-rich (where C vacancies cost nothing)": {"Ti": -1.29, "C": -0.8}, "C-rich": {"Ti": -2.09, "C": 0.0}}}, "sites": {"on the Ti site": {"solution energy, eV": {"against pure Ti": {"r²SCAN": 2.01, "PBEsol": 1.73, "RPBE": 1.78, "optB86b-vdW": 1.87}, "Ti-rich (where C vacancies cost nothing)": {"r²SCAN": 0.72, "PBEsol": 0.54, "RPBE": 0.51, "optB86b-vdW": 0.79}, "C-rich": {"r²SCAN": -0.08, "PBEsol": -0.13, "RPBE": 0.01, "optB86b-vdW": -0.07}}, "agreement": "r²SCAN, PBEsol, RPBE and optB86b-vdW put its value against pure Ti from 1.73 to 2.01 eV, a spread of 14% of r²SCAN's value.", "in r²SCAN": {"guest's nearest atoms' distances, Å": {"C": [2.14, 2.14, 2.14, 2.14, 2.14, 2.14]}, "guest's Bader charge, e": 1.45, "guest's Bader volume, Å³": 12.1, "guest's moment, μB": 0.0, "relaxation volume, Å³": -1.7, "those distances in the perfect crystal, Å": {"C": [2.16, 2.16, 2.16, 2.16, 2.16, 2.16]}, "guest's distance from the site, Å": 0.0, "largest move of a host atom, Å": 0.02, "strain energy of the fixed cell, eV": 0.0, "atoms around the guest (x y z from it, Å)": "C 0.00 -2.14 0.00; C -2.14 0.00 0.00; C 0.00 0.00 2.14; C 0.00 2.14 0.00; C 0.00 0.00 -2.14; C 2.14 0.00 0.00; Ti 0.00 -2.17 2.17; Ti 2.17 -2.17 0.00; Ti -2.17 0.00 2.17; Ti -2.17 2.17 0.00; Ti 0.00 2.17 -2.17; Ti 2.17 0.00 -2.17; Ti -2.17 -2.17 0.00; Ti 0.00 -2.17 -2.17; Ti -2.17 0.00 -2.17; Ti 0.00 2.17 2.17; Ti 2.17 2.17 0.00; Ti 2.17 0.00 2.17"}}, "added, as an interstitial": {"solution energy, eV": {"r²SCAN": 8.92, "PBEsol": 9.09, "RPBE": 8.58, "optB86b-vdW": 8.95}, "agreement": "r²SCAN, PBEsol, RPBE and optB86b-vdW put it from 8.58 to 9.09 eV, a spread of 6% of r²SCAN's value.", "in r²SCAN": {"form": "The guest is on a site of Ti, 0.56 Å from its centre. An atom of Ti (2.4 Å from the guest) lies off the sites, 1.92 Å from an atom of C.", "guest's nearest atoms' distances, Å": {"C": [1.94, 1.94, 1.94], "Ti": [2.35]}, "guest's Bader charge, e": 1.13, "guest's Bader volume, Å³": 12.3, "guest's moment, μB": 0.0, "relaxation volume, Å³": 24.3, "atoms around the guest (x y z from it, Å)": "C 1.89 0.29 0.29; C -0.30 0.29 -1.89; C -0.30 -1.89 0.29; Ti -1.37 1.35 1.35; C -0.27 2.52 0.27; C -0.27 0.27 2.52; C -2.53 0.27 0.27; Ti 1.91 0.31 -1.92; Ti 1.91 -1.92 0.31; Ti -0.32 -1.92 -1.92; Ti -0.33 2.52 -1.86; Ti 1.87 2.52 0.32; Ti 1.87 0.32 2.52; Ti -0.33 -1.87 2.52; Ti -2.53 0.31 -1.87; Ti -2.53 -1.87 0.31; C 1.87 -1.87 -1.87", "strain energy of the fixed cell, eV": 0.37}}}, "compared": {"Ti-rich (where C vacancies cost nothing)": {"lowest of these sites": {"r²SCAN": "Ti site", "PBEsol": "Ti site", "RPBE": "Ti site", "optB86b-vdW": "Ti site"}, "each route's highest saddle over the guest on its lowest site, eV": {"as an interstitial": {"r²SCAN": 9.46, "PBEsol": 9.78, "RPBE": 9.12, "optB86b-vdW": 9.35}}}, "C-rich": {"lowest of these sites": {"r²SCAN": "Ti site", "PBEsol": "Ti site", "RPBE": "Ti site", "optB86b-vdW": "Ti site"}, "each route's highest saddle over the guest on its lowest site, eV": {"as an interstitial": {"r²SCAN": 10.26, "PBEsol": 10.45, "RPBE": 9.62, "optB86b-vdW": 10.21}}}}, "run_times": ["r²SCAN relaxation of the perfect supercell, in our DFT code (128 atoms): 61 s on 16 vCPUs (AMD EPYC).", "r²SCAN single points at the full cutoff, on the fine mesh with a search for lower electronic states, and on the coarse mesh, in our DFT code (128 atoms): 269 s on 32 vCPUs (AMD EPYC).", "single points in PBEsol, RPBE, optB86b-vdW, in our DFT code (128 atoms): 108 s on 8 vCPUs (AMD EPYC).", "relaxations of a reference crystal or molecule in each functional, in our DFT code, 8 runs (2 to 8 atoms): 5 to 14 s each on 8 vCPUs (AMD EPYC).", "a search for single sites' forms with the learned potential PET-OMat-S 1.0, which only proposes structures (128 atoms): 60 s on 4 vCPUs (AMD EPYC).", "r²SCAN relaxations of one site, in our DFT code (128 atoms): 289 s on 8 vCPUs (Intel Xeon Platinum 8488C).", "r²SCAN single points at the full cutoff, on the fine mesh with a search for lower electronic states, and on the coarse mesh, in our DFT code, 6 runs (128 to 129 atoms): 29 to 48 s each on one H100.", "single points in PBEsol, RPBE, optB86b-vdW, in our DFT code, 2 runs (128 to 129 atoms): 13 to 25 s each on one H100.", "a search for forms and paths with the learned potential PET-OMat-S 1.0, which only proposes structures, 2 runs (129 atoms): 1,183 to 1,231 s each on 8 vCPUs (Intel Xeon).", "a stretch of the search for the lowest path, which is many r²SCAN relaxations and elastic bands, in our DFT code (129 atoms): 283 s on one H100."]}